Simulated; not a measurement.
{"title": "H dissolved in NbAl₃, between its sites and at its vacancies", "series": ["H in intermetallic compounds, at vacancies", "H in intermetallic compounds, between the sites", "Light impurities in NbAl₃, at Al vacancies", "Light impurities in NbAl₃, at Nb vacancies", "Light impurities in NbAl₃, between the sites"], "method": "Plane-wave PAW DFT in VASP 6.6.1, in a neutral periodic cell of the ideal crystal, of fixed size, with no spin–orbit coupling. The supercells have no spin, though PBEsol tested the guest's main structures for a moment. The learned potentials PET-OMat-S 1.0 and PET-MAD-S 1.6 proposed structures and shaped the optimiser's steps, and give none of the values. r²SCAN relaxed them with quicker settings: a coarse 2×2×2 k-mesh, a smearing of 0.2 eV, a cutoff of 400 eV, and softer PAW datasets, some with fewer semicore shells. Those also gave the guest's force constants, by central differences with the host held still. Its final energies are single points at 500 eV, with the recommended or harder datasets, on a 5×5×4 mesh in the coarse mesh's density (Harris's energy), extrapolated from a smearing of 0.1 eV to none. For those each structure was given any symmetry that it had within 0.1 Å, and stretched to those datasets' lattice, which was relaxed at 800 eV. r²SCAN+rVV10, PBEsol and RPBE gave single points at those structures on the coarse mesh, stretched to each one's own lattice (for r²SCAN+rVV10 only to first order, by the pressure), and take r²SCAN's correction for the mesh and its force constants. Each relaxed its own gases and elements.", "search": "Each potential relaxed the guest from starts all over the crystal and within 2.8 Å of each vacancy, and shook the lowest forms. Forms with a neighbour of another element in the vacancy, and the guest at that neighbour's site, were also sought. r²SCAN screened the unlike low ones by single points, and relaxed the likeliest. A lower form can be missed, and the guest meets no other defect or guest. Twenty random cases were searched again, harder and from another seed but with the same potentials. They gave no lower interstitial, and one trap that was 0.04 eV lower. ", "definitions": "A solution energy is that of putting one guest atom in the crystal, in the lowest form found, and is positive where that costs energy. It's static unless it has the zero-point energies, of the guest and the gas alone. At a vacancy the guest may take the empty site or lie beside it, and the removed atom joins its own pure element (face-centred cubic Al; body-centred cubic Nb), so those energies are lower in a crystal that is poor in that element, and the sites are not for one equilibrium. A binding energy is that gained when an interstitial guest meets a vacancy that is already there. A solubility is the guests per host atom in equilibrium with 1 bar of each named gas, for an ideal gas and guests that don't meet. Above about −2 it only says how far the guest's activity must fall for the solution to be dilute, and any compound that the guest forms with the host would cap it. Values at a temperature count the guest's own harmonic vibrations and its equivalent places, but not the host's vibrations, expansion, melting or changes of phase, which can be worth a decade or two. A relaxation volume is the defect's swelling of the crystal at a fixed shape: the rise in the cell's pressure times its volume, over the bulk modulus for an even scaling of the perfect crystal. A free crystal's can differ much where the crystal is anisotropic or its atoms shift under pressure, and a small one even in sign. The strain energy is roughly what the even swelling would release, and hasn't been taken off.", "known_errors": "We found no sound measurement for this sort of guest and host, so these values are unchecked. In tests, a still finer mesh moved solution and binding energies by up to 0.07 eV (6%) in eight cases, harder datasets at 600 eV by up to 0.04 eV (1%) in six, and a self-consistent density moved five solution energies by up to 0.03 eV (1%). Seventeen metals' vacancies were within 3% of a second program's. The fine mesh's own correction can be 0.6 eV (20 to 60%), so the other methods, which borrow it, aren't wholly independent. The cell's size wasn't tested. Relaxation volumes come from the coarse mesh, and were up to 12% off for five interstitials, and probably about 20% for copper's vacancy, though one doubtful test gave 50%.", "doubts": ["Some of these results are doubtful; see the notes after them."], "host": {"name": "NbAl₃", "structure": "TiAl₃ type", "space_group": "I4/mmm (139)", "r²SCAN lattice constants, Å": [3.831, 3.831, 8.57], "r²SCAN bulk modulus, under a uniform stretch with no relaxation, GPa": 137, "supercell": "108 sites, about 12 Å or more from their images", "formation energy, eV per atom": {"r²SCAN": -0.48, "r²SCAN+rVV10": -0.48, "PBEsol": -0.42, "RPBE": -0.42}, "r²SCAN mean Bader charges, e": {"Nb": -0.7, "Al": 0.23}}, "forms": {"as an interstitial": {"solution energy, eV": {"from H₂ gas": {"static": {"r²SCAN": 0.49, "r²SCAN+rVV10": 0.45, "PBEsol": 0.33, "RPBE": 0.64}, "with zero-point energies": {"r²SCAN": 0.53, "r²SCAN+rVV10": 0.49, "PBEsol": 0.38, "RPBE": 0.69}}}, "agreement": "r²SCAN, r²SCAN+rVV10, PBEsol and RPBE put the static solution energy from H₂ gas from 0.33 to 0.64 eV, a spread of 63% of r²SCAN's value.", "log₁₀ of the solubility in this form": {"under H₂": {"100 °C": {"r²SCAN": -10.2, "r²SCAN+rVV10": -9.7, "PBEsol": -8.2, "RPBE": -12.3}, "400 °C": {"r²SCAN": -7.3, "r²SCAN+rVV10": -7.0, "PBEsol": -6.1, "RPBE": -8.4}, "800 °C": {"r²SCAN": -5.9, "r²SCAN+rVV10": -5.7, "PBEsol": -5.2, "RPBE": -6.6}}}, "r²SCAN's lowest form": {"form": "The guest lies 1.84 Å from the nearest site, which is one of Nb.", "guest's nearest atoms' distances, Å": {"Nb": [1.84], "Al": [2.01, 2.01, 2.01, 2.01]}, "guest's Bader charge, e": -1.22, "guest's Bader volume, Å³": 7.5, "quanta of the guest's vibrations, meV": [77, 77, 200], "relaxation volume, Å³": 1.9, "strain energy of the fixed cell, eV": 0.0, "atoms around the guest (x y z from it, Å)": "Nb 0.00 0.00 -1.84; Al 1.99 0.00 0.33; Al 0.00 -1.99 0.33; Al 0.00 1.99 0.33; Al -1.99 0.00 0.33; Al 0.00 0.00 2.52; Al 1.92 -1.92 -1.85; Al 1.92 1.92 -1.85; Al -1.92 -1.92 -1.85; Al -1.92 1.92 -1.85"}}, "at the Al vacancy": {"site": "Al has 2 kinds of site, and its lowest vacancy found is on the Wyckoff site 2b with or without the guest.", "lone vacancy's formation energy, eV": {"r²SCAN": 2.44, "r²SCAN+rVV10": 2.51, "PBEsol": 2.31, "RPBE": 2.07}, "solution energy, with the making of the vacancy, eV": {"from H₂ gas": {"static": {"r²SCAN": 2.08, "r²SCAN+rVV10": 2.09, "PBEsol": 1.79, "RPBE": 1.92}, "with zero-point energies": {"r²SCAN": 2.07, "r²SCAN+rVV10": 2.08, "PBEsol": 1.79, "RPBE": 1.92}}}, "binding energy, eV": {"static": {"r²SCAN": 0.85, "r²SCAN+rVV10": 0.87, "PBEsol": 0.85, "RPBE": 0.79}, "with zero-point energies": {"r²SCAN": 0.9, "r²SCAN+rVV10": 0.92, "PBEsol": 0.89, "RPBE": 0.84}}, "agreement": "r²SCAN, r²SCAN+rVV10, PBEsol and RPBE put the static binding energy from 0.79 to 0.87 eV, a spread of 9% of r²SCAN's value.", "log₁₀ of the vacancies per host atom that would trap half of the guests": {"100 °C": {"r²SCAN": -13.2, "r²SCAN+rVV10": -13.4, "PBEsol": -13.1, "RPBE": -12.4}, "400 °C": {"r²SCAN": -7.8, "r²SCAN+rVV10": -8.0, "PBEsol": -7.8, "RPBE": -7.4}, "800 °C": {"r²SCAN": -5.4, "r²SCAN+rVV10": -5.5, "PBEsol": -5.4, "RPBE": -5.1}}, "in r²SCAN": {"form": "The guest lies 1.08 Å from the nearest site, which is one of Al. Site with no atom of its own within 0.7 Å: Al (1.1 Å from the guest).", "guest's nearest atoms' distances, Å": {"Nb": [2.05, 2.05], "Al": [2.28, 2.28]}, "guest's Bader charge, e": -0.51, "guest's Bader volume, Å³": 6.6, "quanta of the guest's vibrations, meV": [26, 103, 119], "relaxation volume, Å³": -2.9, "strain energy of the fixed cell, eV": 0.0, "atoms around the guest (x y z from it, Å)": "Nb 0.83 1.88 0.00; Nb 0.83 -1.88 0.00; Al 0.82 0.00 -2.13; Al 0.82 0.00 2.13; Al 2.78 0.00 0.00; Al -1.09 -1.90 -2.11; Al -1.09 1.90 -2.11; Al -1.09 1.90 2.11; Al -1.09 -1.90 2.11"}}, "at the Nb vacancy": {"lone vacancy's formation energy, eV": {"r²SCAN": 2.8, "r²SCAN+rVV10": 2.84, "PBEsol": 2.49, "RPBE": 2.37}, "solution energy, with the making of the vacancy, eV": {"from H₂ gas": {"static": {"r²SCAN": 3.08, "r²SCAN+rVV10": 3.09, "PBEsol": 2.65, "RPBE": 2.79}, "with zero-point energies": {"r²SCAN": 3.08, "r²SCAN+rVV10": 3.08, "PBEsol": 2.64, "RPBE": 2.78}}}, "binding energy, eV": {"static": {"r²SCAN": 0.2, "r²SCAN+rVV10": 0.21, "PBEsol": 0.18, "RPBE": 0.22}, "with zero-point energies": {"r²SCAN": 0.25, "r²SCAN+rVV10": 0.26, "PBEsol": 0.23, "RPBE": 0.27}}, "agreement": "r²SCAN, r²SCAN+rVV10, PBEsol and RPBE put the static binding energy from 0.18 to 0.22 eV, a spread of 20% of r²SCAN's value.", "log₁₀ of the vacancies per host atom that would trap half of the guests": {"100 °C": {"r²SCAN": -4.0, "r²SCAN+rVV10": -4.1, "PBEsol": -3.7, "RPBE": -4.3}, "400 °C": {"r²SCAN": -2.6, "r²SCAN+rVV10": -2.6, "PBEsol": -2.4, "RPBE": -2.7}, "800 °C": {"r²SCAN": -1.9, "r²SCAN+rVV10": -1.9, "PBEsol": -1.8, "RPBE": -2.0}}, "in r²SCAN": {"form": "The guest lies 1.68 Å from the nearest site, which is one of Nb. Site with no atom of its own within 0.7 Å: Nb (1.7 Å from the guest).", "guest's nearest atoms' distances, Å": {"Al": [2.02, 2.02, 2.02, 2.02]}, "guest's Bader charge, e": -0.93, "guest's Bader volume, Å³": 8.8, "quanta of the guest's vibrations, meV": [78, 78, 98], "relaxation volume, Å³": -1.6, "strain energy of the fixed cell, eV": 0.0, "atoms around the guest (x y z from it, Å)": "Al -1.97 0.00 0.48; Al 1.97 0.00 0.48; Al 0.00 -1.97 0.48; Al 0.00 1.97 0.48; Al 0.00 0.00 2.66; Al -1.85 -1.85 -1.70; Al -1.85 1.85 -1.70; Al 1.85 -1.85 -1.70; Al 1.85 1.85 -1.70"}}}, "notes_on_the_results": {"doubts": ["At the guest at the Al vacancy the guest is hardly held in one direction, so it was given a force constant of 0.3 eV/Å² there, and its entropy is rough."]}, "run_times": ["a perfect crystal, relaxed in r²SCAN in VASP, 4 runs (1 to 4 atoms): 50 to 892 s each on 32 vCPUs (AMD EPYC).", "a perfect crystal, relaxed in PBEsol in VASP, 3 runs (1 to 4 atoms): 27 to 309 s each on 32 vCPUs (AMD EPYC).", "a perfect crystal, relaxed in RPBE in VASP, 3 runs (1 to 4 atoms): 27 to 471 s each on 32 vCPUs (AMD EPYC, Intel Xeon).", "a perfect crystal, relaxed in r²SCAN+rVV10 in VASP, 3 runs (1 to 4 atoms): 52 to 593 s each on 32 vCPUs (AMD EPYC).", "a reference gas, relaxed in r²SCAN in VASP, with its vibrations (2 atoms): 197 s on 16 vCPUs (AMD EPYC).", "a reference gas, relaxed in PBEsol in VASP, with its vibrations (2 atoms): 195 s on 16 vCPUs (AMD EPYC).", "a reference gas, relaxed in RPBE in VASP, with its vibrations (2 atoms): 90 s on 16 vCPUs (AMD EPYC).", "a reference gas, relaxed in r²SCAN+rVV10 in VASP, with its vibrations (2 atoms): 550 s on 16 vCPUs (AMD EPYC).", "single points in r²SCAN and r²SCAN+rVV10 in VASP, with Bader charges by critic2, and r²SCAN's levels on the fine mesh, 9 runs (107 to 109 atoms): 1,783 to 8,542 s each on 32 vCPUs (AMD EPYC, Intel Xeon).", "a PBEsol single point in VASP, on the coarse mesh, 9 runs (107 to 109 atoms): 289 to 562 s each on 16 vCPUs (AMD EPYC, Intel Xeon).", "a RPBE single point in VASP, on the coarse mesh, 9 runs (107 to 109 atoms): 364 to 940 s each on 16 vCPUs (AMD EPYC, Intel Xeon).", "a search for forms and paths with the learned potential PET-OMat-S 1.0, which only proposes structures (109 atoms): 770 s on 8 vCPUs (AMD EPYC).", "a search for forms and paths with the learned potential PET-MAD-S 1.6, which only proposes structures (109 atoms): 934 s on 8 vCPUs (AMD EPYC).", "the choice of the next runs, with any further paths from the learned potential PET-OMat-S 1.0, 5 runs: 2 to 23 s each on 4 vCPUs (AMD EPYC).", "a r²SCAN single point in VASP, to screen a proposed structure, 29 runs (107 to 109 atoms): 301 to 1,610 s each on 16 vCPUs (AMD EPYC, Intel Xeon).", "a r²SCAN relaxation in VASP, with the guest's force constants, 4 runs (108 to 109 atoms): 1,046 to 1,232 s each on 32 vCPUs (AMD EPYC, Intel Xeon).", "a r²SCAN search for a saddle in VASP, with the guest's force constants and a descent to its ends, 3 runs (109 atoms): 1,530 to 3,121 s each on 32 vCPUs (AMD EPYC, Intel Xeon).", "PBEsol single points in VASP, with and without spin, 4 runs (108 to 109 atoms): 963 to 1,309 s each on 16 vCPUs (AMD EPYC, Intel Xeon).", "a search for single sites' forms with the learned potential PET-MAD-S 1.6, which only proposes structures, 2 runs (107 atoms): 282 to 383 s each on 4 vCPUs (Intel Xeon).", "a search for single sites' forms with the learned potential PET-OMat-S 1.0, which only proposes structures, 2 runs (107 atoms): 157 to 212 s each on 4 vCPUs (Intel Xeon).", "a r²SCAN relaxation in VASP, 2 runs (107 atoms): 784 to 1,530 s each on 32 vCPUs (AMD EPYC, Intel Xeon).", "a search for the guest's forms at a vacancy with the learned potential PET-OMat-S 1.0, which only proposes structures, 4 runs (108 atoms): 111 to 224 s each on 8 vCPUs (AMD EPYC, Intel Xeon).", "a search for the guest's forms at a vacancy with the learned potential PET-MAD-S 1.6, which only proposes structures, 2 runs (108 atoms): 247 to 345 s each on 8 vCPUs (AMD EPYC)."]}